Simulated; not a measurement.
{"series": "Reactions of MoH2Cp2, by its Mo–H, at models of a dielectric's sites", "what_changes": "the site", "about": "These values are gathered from the members' own records, and the series may have further members that aren't given here. A pair of members is compared in the methods that have both. The methods disagree on it if two put it in opposite orders, each by more than any stated margin, and it's otherwise too close to tell if one is within that margin. Signs are counted likewise. A percentage is null where the mean size is within the margin. Agreement between methods doesn't show that they're right.", "quantities": [{"quantity": "the reaction's enthalpy at 298 K, in kJ/mol", "methods_and_checks": ["Single points in def2-TZVPD in PySCF, on ωB97X-D3(BJ) structures (or in a few cases ωB97X-V's) that the learned potential OrbMol-v2 proposed, with harmonic thermal terms. Each is one reaction of free molecules in the gas, which was listed by rule, and the pair may react faster in another way. Against measurements on small molecules, ωB97M-V missed three of our five marks. Its reaction enthalpies are off by 7 kJ/mol on average (8%) in 27 cases with no transition metal, which passed, and by 20 (24%) in 14 with one, which missed. Its 16 rates of abstraction are off threefold on average, which passed. Its 12 other rates are off twentyfold, and their changes between like cases by 106%, which missed. The worst are its only two of transition metals: Ti(NMe2)4 with NH3 is ten million times too slow, for no known reason, and Fe(CO)4 with H2, which changes spin, 20,000 times too fast. Its 20 activation energies are off by 7 kJ/mol (42%), which missed. In that order CCSD(T), which lacks that Ti case, is off by 6%, 16%, elevenfold, eightfold and 21%. Four more cases have no calculated rate. Nearly all the rates are of silanes and germanes, and none is of Mo, W, Ru, Rh or Ir, nor of an exchange between centres, a silylation, an addition to an oxo or a transfer of O. The second reactant is a small molecule that stands for one site of a surface, and its other groups only cap the bonds that would go on into the solid. It's free in the gas, so it lacks the solid's stiffness, crowding and neighbouring sites, and a cap that bends round and binds can set a value or a trend. Each molecule is taken as a monomer, though some dimerise, as many of Al's do. No site's model was checked against a measurement on a surface. So a small difference between two sites may be chance."], "members": [{"member": "a K centre, which is a threefold Si with an unpaired electron (silicon nitride, as Si(NH2)3): MoH2Cp2 + Si(NH2)3 → MoHCp2 + SiH(NH2)3 (Cp is cyclopentadienyl, C5H5)", "note": "Its own record has doubts.", "ωB97M-V": -127.4, "PW6B95-D3(BJ)": -113.2, "PBE0-D3(BJ)": -107.5, "r²SCAN-D4": -98.8}, {"member": "a carbosilane ring of two Si (a low-k SiOCH, as cyclo[CH2SiH2CH2SiH2]), at its Si–C: MoH2Cp2 + cyclo[CH2SiH2CH2SiH2] → MoH(CH2SiH2CH2SiH3)Cp2 (Cp is cyclopentadienyl, C5H5)", "ωB97M-V": -20.9, "PW6B95-D3(BJ)": -21.1, "PBE0-D3(BJ)": -18.4, "r²SCAN-D4": -18.5}, {"member": "a chloride (silica, as SiCl(OSiH3)3), at its Si–Cl: MoH2Cp2 + SiCl(OSiH3)3 → MoHCp2Cl + SiH(OSiH3)3 (Cp is cyclopentadienyl, C5H5)", "note": "Its own record has doubts.", "ωB97M-V": 44.8, "PW6B95-D3(BJ)": 36.1, "PBE0-D3(BJ)": 44.8, "r²SCAN-D4": 45.2}, {"member": "a fluoride (silica, as SiF(OSiH3)3), at its Si–F: MoH2Cp2 + SiF(OSiH3)3 → MoHCp2F + SiH(OSiH3)3 (Cp is cyclopentadienyl, C5H5)", "ωB97M-V": 141.7, "PW6B95-D3(BJ)": 135.3, "PBE0-D3(BJ)": 141.4, "r²SCAN-D4": 132.1}, {"member": "a geminal silanol (silica, as Si(OH)2(OSiH3)2), at its H–OSi(OH)(OSiH3)2: MoH2Cp2 + Si(OH)2(OSiH3)2 → MoH(OSi(OH)(OSiH3)2)Cp2 + H2 (Cp is cyclopentadienyl, C5H5)", "ωB97M-V": -13.3, "PW6B95-D3(BJ)": -20.1, "PBE0-D3(BJ)": -5.7, "r²SCAN-D4": -19.6}, {"member": "a hydride (silica, as SiH(OSiH3)3), at its H–Si(OSiH3)3: MoH2Cp2 + SiH(OSiH3)3 → MoH(Si(OSiH3)3)Cp2 + H2 (Cp is cyclopentadienyl, C5H5)", "ωB97M-V": -52.4, "PW6B95-D3(BJ)": -58.9, "PBE0-D3(BJ)": -52.5, "r²SCAN-D4": -42.1}, {"member": "a hydroperoxide (silica, as Si(OOH)(OSiH3)3), at its H–OOSi(OSiH3)3: MoH2Cp2 + Si(OOH)(OSiH3)3 → MoH(OOSi(OSiH3)3)Cp2 + H2 (Cp is cyclopentadienyl, C5H5)", "ωB97M-V": -42.3, "PW6B95-D3(BJ)": -48.3, "PBE0-D3(BJ)": -32.9, "r²SCAN-D4": -56.2}, {"member": "a lone silanol (silica, as Si(OH)(OSiH3)3), at its H–OSi(OSiH3)3: MoH2Cp2 + Si(OH)(OSiH3)3 → MoH(OSi(OSiH3)3)Cp2 + H2 (Cp is cyclopentadienyl, C5H5)", "ωB97M-V": -17.4, "PW6B95-D3(BJ)": -25.5, "PBE0-D3(BJ)": -9.8, "r²SCAN-D4": -23.4}, {"member": "a lone silanol (silica, as Si(OH)(OSiH3)3), at its Si–OH: MoH2Cp2 + Si(OH)(OSiH3)3 → MoHCp2(OH) + SiH(OSiH3)3 (Cp is cyclopentadienyl, C5H5)", "ωB97M-V": 148.9, "PW6B95-D3(BJ)": 140.3, "PBE0-D3(BJ)": 146.9, "r²SCAN-D4": 139.8}, {"member": "a lone silanol, in its smallest model (silica, as SiH3OH), at its H–OSiH3: MoH2Cp2 + SiH3OH → MoH(OSiH3)Cp2 + H2 (Cp is cyclopentadienyl, C5H5)", "ωB97M-V": 6.5, "PW6B95-D3(BJ)": 0.2, "PBE0-D3(BJ)": 12.2, "r²SCAN-D4": -5.1}, {"member": "a methoxy group (silica, as Si(OCH3)(OSiH3)3), at its C–OSi(OSiH3)3: MoH2Cp2 + Si(OCH3)(OSiH3)3 → MoH(OSi(OSiH3)3)Cp2 + CH4 (Cp is cyclopentadienyl, C5H5)", "ωB97M-V": -123.2, "PW6B95-D3(BJ)": -130.3, "PBE0-D3(BJ)": -116.9, "r²SCAN-D4": -128.5}, {"member": "a methoxy group (silica, as Si(OCH3)(OSiH3)3), at its Si–OCH3: MoH2Cp2 + Si(OCH3)(OSiH3)3 → MoH(CH3O)Cp2 + SiH(OSiH3)3 (Cp is cyclopentadienyl, C5H5)", "ωB97M-V": 141.5, "PW6B95-D3(BJ)": 132.2, "PBE0-D3(BJ)": 138.4, "r²SCAN-D4": 130.0}, {"member": "a methyl (a low-k SiOCH, as Si(CH3)(OSiH3)3), at its Si–CH3: MoH2Cp2 + Si(CH3)(OSiH3)3 → MoH(CH3)Cp2 + SiH(OSiH3)3 (Cp is cyclopentadienyl, C5H5)", "note": "Its own record has doubts.", "ωB97M-V": 98.8, "PW6B95-D3(BJ)": 94.2, "PBE0-D3(BJ)": 100.8, "r²SCAN-D4": 98.8}, {"member": "a pair of neighbouring silanols (silica, as HOSiH2OSiH2OH), at its H–OSiH2OSiH2OH: MoH2Cp2 + HOSiH2OSiH2OH → MoH(OSiH2OSiH2OH)Cp2 + H2 (Cp is cyclopentadienyl, C5H5)", "ωB97M-V": -16.0, "PW6B95-D3(BJ)": -21.0, "PBE0-D3(BJ)": -11.0, "r²SCAN-D4": -25.9}, {"member": "a phenolic hydroxyl (an oxidised carbon mask, or a resist, as C6H5OH), at its H–OC6H5: MoH2Cp2 + C6H5OH → MoH(OC6H5)Cp2 + H2 (Cp is cyclopentadienyl, C5H5)", "ωB97M-V": 5.9, "PW6B95-D3(BJ)": 0.2, "PBE0-D3(BJ)": 11.3, "r²SCAN-D4": -6.5}, {"member": "a silanol beside a fluoride (silica, as SiF(OH)(OSiH3)2), at its H–OSiF(OSiH3)2: MoH2Cp2 + SiF(OH)(OSiH3)2 → MoH(OSiF(OSiH3)2)Cp2 + H2 (Cp is cyclopentadienyl, C5H5)", "ωB97M-V": -19.1, "PW6B95-D3(BJ)": -25.2, "PBE0-D3(BJ)": -10.8, "r²SCAN-D4": -25.7}, {"member": "a silanol beside a methyl (a low-k SiOCH, as Si(OH)(CH3)(OSiH3)2), at its H–OSi(CH3)(OSiH3)2: MoH2Cp2 + Si(OH)(CH3)(OSiH3)2 → MoH(OSi(CH3)(OSiH3)2)Cp2 + H2 (Cp is cyclopentadienyl, C5H5)", "ωB97M-V": -8.4, "PW6B95-D3(BJ)": -17.3, "PBE0-D3(BJ)": -0.9, "r²SCAN-D4": -14.9}, {"member": "a silanol on nitride (silicon nitride, as Si(OH)(NH2)3), at its H–OSi(NH2)3: MoH2Cp2 + Si(OH)(NH2)3 → MoH(OSi(NH2)3)Cp2 + H2 (Cp is cyclopentadienyl, C5H5)", "ωB97M-V": 20.7, "PW6B95-D3(BJ)": 14.5, "PBE0-D3(BJ)": 27.4, "r²SCAN-D4": 10.6}, {"member": "a silanone, which is an Si=O (silica, as Si(O)(OSiH3)2), at its Si–O: MoH2Cp2 + Si(O)(OSiH3)2 → MoH(OSiH(OSiH3)2)Cp2 (Cp is cyclopentadienyl, C5H5)", "note": "Its own record has doubts.", "ωB97M-V": -201.6, "PW6B95-D3(BJ)": -207.9, "PBE0-D3(BJ)": -201.4, "r²SCAN-D4": -201.3}, {"member": "a silazane ring of two Si (silicon nitride, as cyclo[NHSiH2NHSiH2]), at its H–cyclo[NSiH2NHSiH2]: MoH2Cp2 + cyclo[NHSiH2NHSiH2] → MoH(cyclo[NSiH2NHSiH2])Cp2 + H2 (Cp is cyclopentadienyl, C5H5)", "note": "Its own record has doubts.", "ωB97M-V": 26.9, "PW6B95-D3(BJ)": 21.0, "PBE0-D3(BJ)": 26.5, "r²SCAN-D4": 19.0}, {"member": "a silazane ring of two Si (silicon nitride, as cyclo[NHSiH2NHSiH2]), at its Si–N: MoH2Cp2 + cyclo[NHSiH2NHSiH2] → MoH(NHSiH2NHSiH3)Cp2 (Cp is cyclopentadienyl, C5H5)", "note": "Its own record has doubts.", "ωB97M-V": 0.6, "PW6B95-D3(BJ)": 0.2, "PBE0-D3(BJ)": -1.5, "r²SCAN-D4": -3.9}, {"member": "a siloxane ring of four Si (silica, as cyclo[OSiH2OSiH2OSiH2OSiH2]), at its Si–O: MoH2Cp2 + cyclo[OSiH2OSiH2OSiH2OSiH2] → MoH(OSiH2OSiH2OSiH2OSiH3)Cp2 (Cp is cyclopentadienyl, C5H5)", "note": "Its own record has doubts.", "ωB97M-V": 89.6, "PW6B95-D3(BJ)": 79.4, "PBE0-D3(BJ)": 90.5, "r²SCAN-D4": 89.2}, {"member": "a siloxane ring of three Si (silica, as cyclo[OSiH2OSiH2OSiH2]), at its Si–O: MoH2Cp2 + cyclo[OSiH2OSiH2OSiH2] → MoH(OSiH2OSiH2OSiH3)Cp2 (Cp is cyclopentadienyl, C5H5)", "note": "Its own record has doubts.", "ωB97M-V": 76.3, "PW6B95-D3(BJ)": 71.2, "PBE0-D3(BJ)": 76.7, "r²SCAN-D4": 73.1}, {"member": "a siloxane ring of two Si (silica, as cyclo[OSiH2OSiH2]), at its Si–O: MoH2Cp2 + cyclo[OSiH2OSiH2] → MoH(OSiH2OSiH3)Cp2 (Cp is cyclopentadienyl, C5H5)", "ωB97M-V": -24.3, "PW6B95-D3(BJ)": -26.4, "PBE0-D3(BJ)": -24.5, "r²SCAN-D4": -31.7}, {"member": "a twofold Si, which is a silylene (silica, as SiH3OSiOSiH3): MoH2Cp2 + SiH3OSiOSiH3 → MoH(SiH(OSiH3)2)Cp2 (Cp is cyclopentadienyl, C5H5)", "ωB97M-V": -187.9, "PW6B95-D3(BJ)": -199.6, "PBE0-D3(BJ)": -205.0, "r²SCAN-D4": -198.4}, {"member": "an E′ centre, which is a threefold Si with an unpaired electron (silica, as Si(OSiH3)3): MoH2Cp2 + Si(OSiH3)3 → MoHCp2 + SiH(OSiH3)3 (Cp is cyclopentadienyl, C5H5)", "ωB97M-V": -139.3, "PW6B95-D3(BJ)": -127.2, "PBE0-D3(BJ)": -120.1, "r²SCAN-D4": -108.6}, {"member": "an amino group (silicon nitride, as Si(NH2)4), at its H–NHSi(NH2)3: MoH2Cp2 + Si(NH2)4 → MoH(NHSi(NH2)3)Cp2 + H2 (Cp is cyclopentadienyl, C5H5)", "ωB97M-V": 57.6, "PW6B95-D3(BJ)": 51.1, "PBE0-D3(BJ)": 60.4, "r²SCAN-D4": 50.9}, {"member": "an amino group (silicon nitride, as Si(NH2)4), at its Si–NH2: MoH2Cp2 + Si(NH2)4 → MoH(NH2)Cp2 + SiH(NH2)3 (Cp is cyclopentadienyl, C5H5)", "ωB97M-V": 141.7, "PW6B95-D3(BJ)": 134.2, "PBE0-D3(BJ)": 138.9, "r²SCAN-D4": 134.3}, {"member": "an amino group on oxide (silicon oxynitride, as Si(NH2)(OSiH3)3), at its H–NHSi(OSiH3)3: MoH2Cp2 + Si(NH2)(OSiH3)3 → MoH(NHSi(OSiH3)3)Cp2 + H2 (Cp is cyclopentadienyl, C5H5)", "ωB97M-V": 21.1, "PW6B95-D3(BJ)": 12.6, "PBE0-D3(BJ)": 25.0, "r²SCAN-D4": 18.7}, {"member": "an amino group on oxide (silicon oxynitride, as Si(NH2)(OSiH3)3), at its Si–NH2: MoH2Cp2 + Si(NH2)(OSiH3)3 → MoH(NH2)Cp2 + SiH(OSiH3)3 (Cp is cyclopentadienyl, C5H5)", "note": "Its own record has doubts.", "ωB97M-V": 141.6, "PW6B95-D3(BJ)": 132.9, "PBE0-D3(BJ)": 139.6, "r²SCAN-D4": 135.3}, {"member": "an imide bridge (silicon nitride, as SiH3NHSiH3), at its H–N(SiH3)2: MoH2Cp2 + SiH3NHSiH3 → MoH(N(SiH3)2)Cp2 + H2 (Cp is cyclopentadienyl, C5H5)", "ωB97M-V": 8.1, "PW6B95-D3(BJ)": -1.6, "PBE0-D3(BJ)": 10.4, "r²SCAN-D4": 4.5}, {"member": "an oxygen vacancy, which is an Si–Si bond (silica, as Si(OH)3(Si(OH)3)), at its Si–Si(OH)3: MoH2Cp2 + Si(OH)3(Si(OH)3) → MoH(Si(OH)3)Cp2 + SiH(OH)3 (Cp is cyclopentadienyl, C5H5)", "note": "Its own record has doubts.", "ωB97M-V": -62.8, "PW6B95-D3(BJ)": -60.0, "PBE0-D3(BJ)": -49.7, "r²SCAN-D4": -43.9}, {"member": "boron's hydroxyl (silica, as B(OH)(OSiH3)2), at its H–OB(OSiH3)2: MoH2Cp2 + B(OH)(OSiH3)2 → MoH(OB(OSiH3)2)Cp2 + H2 (Cp is cyclopentadienyl, C5H5)", "ωB97M-V": 5.9, "PW6B95-D3(BJ)": 1.5, "PBE0-D3(BJ)": 14.9, "r²SCAN-D4": -2.3}], "agreement": {"margin": 4.0, "all methods": {"on_each_member's_sign": {"agree": 27, "disagree": 2, "too_close_to_tell": 4}, "on_each_pair's_order": {"agree": 487, "disagree": 8, "too_close_to_tell": 33}}, "PW6B95-D3(BJ) against ωB97M-V": {"on_each_member's_sign": {"agree": 28, "disagree": 0, "too_close_to_tell": 5}, "on_each_pair's_order": {"agree": 494, "disagree": 1, "too_close_to_tell": 33}, "mean_difference": -5.1, "mean_absolute_difference_as_percent_of_the_mean_size": 10.1, "mean_absolute_difference_in_changes_between_members_as_percent_of_their_mean_size": 5.0}, "PBE0-D3(BJ) against ωB97M-V": {"on_each_member's_sign": {"agree": 31, "disagree": 0, "too_close_to_tell": 2}, "on_each_pair's_order": {"agree": 501, "disagree": 1, "too_close_to_tell": 26}, "mean_difference": 3.5, "mean_absolute_difference_as_percent_of_the_mean_size": 7.9, "mean_absolute_difference_in_changes_between_members_as_percent_of_their_mean_size": 7.0}, "r²SCAN-D4 against ωB97M-V": {"on_each_member's_sign": {"agree": 29, "disagree": 2, "too_close_to_tell": 2}, "on_each_pair's_order": {"agree": 494, "disagree": 5, "too_close_to_tell": 29}, "mean_difference": -2.9, "mean_absolute_difference_as_percent_of_the_mean_size": 12.5, "mean_absolute_difference_in_changes_between_members_as_percent_of_their_mean_size": 9.8}}}, {"quantity": "the enthalpy of the fastest path's highest saddle over the free reactants at 298 K, in kJ/mol", "methods_and_checks": ["Single points in def2-TZVPD in PySCF, on ωB97X-D3(BJ) structures (or in a few cases ωB97X-V's) that the learned potential OrbMol-v2 proposed, with harmonic thermal terms. Each is one reaction of free molecules in the gas, which was listed by rule, and the pair may react faster in another way. Against measurements on small molecules, ωB97M-V missed three of our five marks. Its reaction enthalpies are off by 7 kJ/mol on average (8%) in 27 cases with no transition metal, which passed, and by 20 (24%) in 14 with one, which missed. Its 16 rates of abstraction are off threefold on average, which passed. Its 12 other rates are off twentyfold, and their changes between like cases by 106%, which missed. The worst are its only two of transition metals: Ti(NMe2)4 with NH3 is ten million times too slow, for no known reason, and Fe(CO)4 with H2, which changes spin, 20,000 times too fast. Its 20 activation energies are off by 7 kJ/mol (42%), which missed. In that order CCSD(T), which lacks that Ti case, is off by 6%, 16%, elevenfold, eightfold and 21%. Four more cases have no calculated rate. Nearly all the rates are of silanes and germanes, and none is of Mo, W, Ru, Rh or Ir, nor of an exchange between centres, a silylation, an addition to an oxo or a transfer of O. The second reactant is a small molecule that stands for one site of a surface, and its other groups only cap the bonds that would go on into the solid. It's free in the gas, so it lacks the solid's stiffness, crowding and neighbouring sites, and a cap that bends round and binds can set a value or a trend. Each molecule is taken as a monomer, though some dimerise, as many of Al's do. No site's model was checked against a measurement on a surface. So a small difference between two sites may be chance."]}]}